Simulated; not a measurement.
{"formula": "Hf2Ni2Rh4C", "space_group": "I4/mmm", "property": "plasma frequency and Fermi velocity", "method": {"name": "r²SCAN", "program": "The DFT code and BoltzTraP2 26.3.1", "known_error": "In our tests on 28 metals, its plasma frequencies missed the measured ones by 13% in the median and were mostly too high, most of all in the magnets Fe and FeSn, at 1.7 and 2.6 times the measured."}, "notes": ["BoltzTraP2 interpolated the bands from 7200 irreducible k-points. The sums over the Fermi surface are at 300 K, without spin–orbit coupling. The plasma frequency is Drude's, unscreened. All electrons are taken to have one mean free path λ, which isn't calculated. Correlations that make electrons heavier are left out."], "caution": "Some of these results are doubtful; see the notes after them.", "values": {"plasma_frequency_eV": 0.86, "rms_fermi_velocity_1e5_m_per_s": 4.02, "resistivity_times_mean_free_path_1e-16_ohm_m2": 285, "lowest_plasma_frequency_eV": 0.79, "highest_plasma_frequency_eV": 0.89, "resistivity_times_mean_free_path_along_best_axis_1e-16_ohm_m2": 257, "resistivity_times_mean_free_path_along_worst_axis_1e-16_ohm_m2": 366}, "structure": {"cell": {"a": 5.653, "c": 7.534}, "sites": [["Hf", "4d", 0, 0.5, 0.25], ["Ni", "4e", 0, 0, 0.2508], ["Rh", "8h", 0.2538, 0.2538, 0], ["C", "2a", 0, 0, 0]], "relaxed_in": "r²SCAN", "starting_structure": "a guess, made by putting other elements into another crystal's structure, and relaxing or resizing it with learned potentials"}, "ground_state": {"method": "r²SCAN", "program": "dft", "energy_above_hull_meV_per_atom": 0, "magnetic_order": "none"}, "notes_on_the_results": {"notes": ["The plasma frequency is 0.89 eV in the ab plane and 0.79 along c, with a root mean square of 0.86. On their own k-mesh, these sums have 0.023 states per eV and atom at the Fermi level.", "The resistivity times λ is 257 × 10⁻¹⁶ Ω m² in the ab plane and 366 along c, with a harmonic mean of 285.", "In this method it has few carriers, whose number rests on a slight overlap of the bands, so these figures are only rough."]}, "run_times": {"this_property": ["r²SCAN single point with band energies, 2 runs (9 atoms, 7×7×7 k-mesh): 22 s (bands at 66 k-points) and 25 s (bands at 163 k-points) on 4 vCPUs (AMD EPYC).", "r²SCAN single point with band energies, 16 runs (9 atoms, 7×7×7 k-mesh): from 13 s (bands at 867 k-points) to 55 s (bands at 1,200 k-points) on 16 vCPUs, summing to 5.7 min.", "BoltzTraP2, band interpolation and Boltzmann transport, 5 runs (9 atoms): from 3 s (6 bands, 66 irreducible k-points) to 63 s (7 bands, 2,601 irreducible k-points) on 4 vCPUs (AMD EPYC), summing to 86 s.", "BoltzTraP2, band interpolation and Boltzmann transport (9 atoms, 7 bands, 7,200 irreducible k-points): 4.4 min on 32 vCPUs (AMD EPYC).", "Together these used 4.0 vCPU-hours."]}}